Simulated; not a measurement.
{"formula": "BaTiPoO6", "space_group": "P-31c", "property": "band gap", "method": {"name": "HSE06, without phonons or spin–orbit coupling, but for the values that name the coupling", "program": "dft", "known_error": "In our tests on 25 oxides of early transition metals to which it gave 2 to 4 eV, HSE06 missed the measured gap, mostly an edge of absorption, by 0.4 eV on average, and was usually too wide."}, "notes": ["The change that spin–orbit coupling makes to the gap is from HSE06 made self-consistent with it.", "The remaining notes are on the crystal's structure and ground state.", "Nearly all the compounds of Po from which the hull is built are copies of like elements' compounds, so a missing competing phase is likelier than usual."], "values": {"band_gap_eV": 2.82, "gap_type": "indirect", "valence_top_at": "M", "conduction_bottom_at": "Γ", "least_direct_gap_eV": 2.86, "least_direct_gap_at": "Γ", "band_gap_with_spin_orbit_eV": 2.85, "least_direct_gap_with_spin_orbit_eV": 2.89}, "structure": {"cell": {"a": 5.38, "c": 11.47}, "sites": [["Ba", "2b", 0, 0, 0], ["Ti", "2c", "1/3", "2/3", 0.25], ["Po", "2d", "2/3", "1/3", 0.25], ["O", "12i", 0.0101, 0.3964, 0.151]], "relaxed_in": "r²SCAN", "starting_structure": "a guess, made by putting other elements into another crystal's structure, with its cell estimated from like compounds, by learned potentials and a fit to DFT's volumes"}, "ground_state": {"method": "r²SCAN", "program": "dft", "energy_above_hull_meV_per_atom": 57, "band_gap_eV": 1.81, "band_gap_with_spin_orbit_eV": 1.84, "magnetic_order": "none"}, "run_times": {"this_property": ["HSE06 single point with band energies, 2 runs (18 atoms): 25 s (18 k-points, bands at 1 k-point) and 1.8 min (48 k-points, bands at 2 k-points) on 16 vCPUs (Intel Xeon).", "HSE06+SOC single point with band energies (18 atoms, 18 k-points, bands at 1 k-point): 82 s on 32 vCPUs (AMD EPYC).", "Together these used 78 vCPU-minutes."]}}